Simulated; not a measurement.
{"material": "P6₃/mmc Sc₂O₂S(0001) on I-42m Cu₂ZnSiTe₄(001)", "family": "junctions of semiconductors and insulators", "design": {"substrate": "Cu2ZnSiTe4", "film": "Sc2O2S", "fit": 1}, "method": "One abrupt interface between two stoichiometric slabs in vacuum, at 0 K, with the film strained to the substrate. Indices are on the axes of each space group's standard setting. Each crystal was relaxed beforehand in r²SCAN+rVV10 in VASP. The learned potential PET-MAD ranked its faces and endings, and with D3 chose the arrangement, and but for magnetic metals and some other magnets set the film's thinning and inner displacements and each slab's far face, which DFT holds as they are. r²SCAN+rVV10 in our DFT code (PAW, 480 eV, dipole correction) relaxed up to 6 Å on each side of the interface, and the same atoms of each slab alone, for up to three pairs of endings. The values are those of the pair with the highest work of separation less the cost of its two cuts, which is the potential's less what the bare slabs gain in DFT. Band edges are those of the unstrained bulk crystals in HSE06, plus any spin–orbit shift from r²SCAN in VASP, lined up by the atoms' potentials in each slab's middle, and followed to the interface along any field there.", "check_against_measurements": {"summary": "The valence offsets were compared with published measurements on 103 pairs, whatever face was measured, and the conduction offsets on 40, many of them derived from measured gaps. They were 0.91 and 0.93 eV off (root mean square). Half of the valence offsets were within 0.38 eV, but 19 missed by over 1 eV, and the worst by 3.9 eV. Sorted afterwards, those with a face that is said to be made neutral by a partly filled plane, or with a warning of a field, did no better than predicting no change, and those with a gap of over 6 eV were about 1.2 eV off. The work and the dipole are unchecked. About a fifth of the library was added after this comparison: most of its magnets, ordered alloys and semimetals, every crystal of over 24 atoms, and those with Pr, Nd or a noble gas.", "properties": {"valence offset": {"bar": "missed, with a mean error in a change of 0.92 eV, against a bar of 0.35 and 1.76 for predicting no change", "least_change_taken_as_resolved": "0.95 eV"}, "conduction offset": {"bar": "missed, with a mean error in a change of 0.70 eV, against a bar of 0.35 and 1.42 for predicting no change", "least_change_taken_as_resolved": "0.95 eV"}}}, "warnings": ["Nothing tests how far the two crystals would react in time, or whether this interface could be grown. Other faces, endings or oxygen contents can give very different values."], "caution": "Some of these results are doubtful; see the notes after them.", "substrate": {"formula": "Cu2ZnSiTe4", "space_group": "I-42m", "lattice_lengths_A": [5.952, 5.952, 11.845], "face": "(001)", "cells_in_the_ending": 1, "outer_planes_before_relaxing": "Cu, Te₂ at 1.4 Å, ZnSi at 3.0 Å (the cut goes through a plane of Cu₂, and leaves it partly filled, with Cu)", "on_the_relaxed_bare_face": "each element's outermost atom lies at a depth of 0.0 Å for Cu, 0.2 Å for Te, 1.7 Å for Zn and 1.8 Å for Si", "hse06_gap_eV": 0.88, "r2scan_rvv10_gap_without_spin_orbit_coupling_eV": 0.5, "spin_orbit_coupling_included": true, "bare_ionisation_energy_eV": 4.71, "bare_electron_affinity_eV": 3.83}, "film": {"formula": "Sc2O2S", "space_group": "P6_3/mmc", "lattice_lengths_A": [3.527, 3.527, 12.538], "face": "(0001)", "cells_in_the_ending": 1, "outer_planes_before_relaxing": "O, Sc at 0.5 Å, S at 2.3 Å", "on_the_relaxed_bare_face": "each element's outermost atom lies at a depth of 0.0 Å for O, 0.6 Å for Sc and 2.4 Å for S", "note": "The lattice lengths are the unstrained crystal's, and the bare levels the strained film's.", "hse06_gap_eV": 3.24, "r2scan_rvv10_gap_without_spin_orbit_coupling_eV": 2.39, "spin_orbit_coupling_included": false, "bare_ionisation_energy_eV": 5.96, "bare_electron_affinity_eV": 2.72}, "fit": "10 cells of Sc₂O₂S(0001) on 3 of Cu₂ZnSiTe₄(001), with [1-100] along [100], in 106.3 Å² and 246 atoms; the film is strained by +1.2% and −2.6% in the plane and +0.6% along its normal", "values": {"valence_offset_eV": -2.02, "conduction_offset_eV": 0.35, "work_of_separation_J_per_m2": 0.44, "shortest_distance_across_A": 1.99, "interface_dipole_eV": -0.77, "alignment": "straddling (type I), with the lower conduction edge in Cu₂ZnSiTe₄ and the higher valence edge in Cu₂ZnSiTe₄"}, "standard_errors": {}, "definitions": {"valence_offset_eV": "The film's valence edge less the substrate's.", "conduction_offset_eV": "The film's conduction edge less the substrate's.", "work_of_separation_J_per_m2": "The energy to part the interface into two relaxed slabs, with the film still strained.", "shortest_distance_across_A": "The shortest distance between an atom of the substrate and one of the film.", "interface_dipole_eV": "How far joining raises the film's levels against the substrate's, from where a common vacuum level puts them."}, "search": ["the learned potential PET-MAD, with D3's dispersion, relaxed 32 placings, and has a work of separation of 0.52 J/m² for this one", "Cu₂ZnSiTe₄ ends, before relaxing and in one cell of its face, in Cu, Te₂ at 1.4 Å, ZnSi at 3.0 Å (the cut goes through a plane of Cu₂, and leaves it partly filled, with Cu)", "Sc₂O₂S ends, before relaxing and in one cell of its face, in O, Sc at 0.5 Å, S at 2.3 Å"], "other_endings": [], "bonding": "shortest distance across 1.99 Å (O–Cu, the film's atom first); contacts within 1.17 times their covalent radii and 0.7 Å of both atoms' shortest: O–Cu 2.8 per nm² at 1.99–2.03 Å, Sc–Te 2.8 per nm² at 3.51–3.60 Å", "structure": {"cell_A": [[5.952, 0.0, 0.0], [0.0, 17.856, 0.0], [0.0, 0.0, 56.0]], "symbols": "Cu Te Te Zn Si Te Te Cu Cu Te Te Zn Si Te Te Cu Cu Te Te Zn Si Te Te Cu Cu Te Te Zn Si Te Te Cu Cu Te Te Zn Si Te Te Cu Cu Te Te Zn Si Te Te Cu Cu Te Te Zn Si Te Te Cu Cu Te Te Zn Si Te Te Cu Cu Te Te Zn Si Te Te Cu Cu Te Te Zn Si Te Te Cu Cu Te Te Zn Si Te Te Cu Cu Te Te Zn Si Te Te Cu O Sc S Sc O O Sc S Sc O O Sc S Sc O O Sc S Sc O O Sc S Sc O O Sc S Sc O O Sc S Sc O O Sc S Sc O O Sc S Sc O O Sc S Sc O O Sc S Sc O O Sc S Sc O O Sc S Sc O O Sc S Sc O O Sc S Sc O O Sc S Sc O O Sc S Sc O O Sc S Sc O O Sc S Sc O O Sc S Sc O O Sc S Sc O O Sc S Sc O O Sc S Sc O O Sc S Sc O O Sc S Sc O O Sc S Sc O O Sc S Sc O O Sc S Sc O O Sc S Sc O O Sc S Sc O", "substrate_atoms": 96, "positions_from_the_learned_potential_A": [[2.96, 5.99, 7.36], [1.22, 4.36, 7.49], [4.75, 1.61, 7.49], [2.97, 2.97, 8.99], [5.95, 5.95, 9.07], [4.49, 4.51, 10.59], [1.46, 1.44, 10.59], [5.95, 2.98, 12.02], [2.98, 5.95, 12.02], [4.42, 1.54, 13.45], [1.54, 4.42, 13.45], [5.95, 5.95, 14.98], [2.98, 2.98, 14.98], [1.54, 1.54, 16.52], [4.42, 4.42, 16.52], [2.98, 5.95, 17.94], [5.95, 2.98, 17.94], [1.44, 4.51, 19.37], [4.51, 1.44, 19.37], [2.98, 2.98, 20.91], [5.95, 5.95, 20.91], [4.51, 4.51, 22.44], [1.44, 1.44, 22.44], [5.95, 2.98, 23.87], [2.98, 5.95, 23.87], [4.43, 1.54, 25.29], [1.54, 4.41, 25.31], [5.94, 17.84, 26.87], [3.0, 2.98, 26.84], [1.74, 1.38, 28.33], [4.38, 4.41, 28.43], [5.73, 2.56, 29.4], [2.96, 11.94, 7.36], [1.22, 10.31, 7.49], [4.75, 7.56, 7.49], [2.97, 8.92, 8.99], [5.95, 11.9, 9.07], [4.49, 10.47, 10.59], [1.46, 7.39, 10.59], [5.95, 8.93, 12.02], [2.98, 11.9, 12.02], [4.42, 7.49, 13.45], [1.54, 10.37, 13.45], [5.95, 11.9, 14.98], [2.98, 8.93, 14.98], [1.54, 7.49, 16.52], [4.42, 10.37, 16.52], [2.98, 11.9, 17.94], [5.95, 8.93, 17.94], [1.44, 10.46, 19.37], [4.51, 7.39, 19.37], [2.98, 8.93, 20.91], [5.95, 11.9, 20.91], [4.51, 10.46, 22.44], [1.44, 7.39, 22.44], [5.95, 8.93, 23.87], [2.98, 11.9, 23.87], [4.44, 7.47, 25.3], [1.52, 10.38, 25.29], [0.01, 5.93, 26.9], [2.98, 8.93, 26.81], [1.67, 7.4, 28.35], [4.27, 10.52, 28.31], [5.92, 8.95, 29.34], [2.96, 0.04, 7.36], [1.22, 16.26, 7.49], [4.75, 13.51, 7.49], [2.97, 14.87, 8.99], [5.95, 17.86, 9.07], [4.49, 16.42, 10.59], [1.46, 13.34, 10.59], [5.95, 14.88, 12.02], [2.98, 17.86, 12.02], [4.42, 13.44, 13.45], [1.54, 16.32, 13.45], [5.95, 17.86, 14.98], [2.98, 14.88, 14.98], [1.54, 13.44, 16.52], [4.42, 16.32, 16.52], [2.98, 17.86, 17.94], [5.95, 14.88, 17.94], [1.44, 16.42, 19.37], [4.51, 13.34, 19.37], [2.98, 14.88, 20.91], [5.95, 17.86, 20.91], [4.51, 16.42, 22.44], [1.44, 13.34, 22.44], [5.95, 14.88, 23.87], [2.98, 17.86, 23.87], [4.41, 13.44, 25.28], [1.52, 16.31, 25.29], [5.95, 11.93, 26.85], [2.95, 14.86, 26.83], [1.55, 13.42, 28.39], [4.22, 16.44, 28.32], [0.18, 15.22, 29.43], [2.86, 10.67, 48.64], [1.88, 12.45, 48.06], [0.88, 10.67, 46.27], [1.88, 12.45, 44.47], [2.85, 10.67, 43.95], [1.92, 12.46, 42.32], [2.88, 10.67, 41.79], [0.91, 10.67, 39.98], [2.88, 10.67, 38.18], [1.92, 12.46, 37.65], [2.85, 10.67, 36.01], [1.89, 12.45, 35.51], [0.87, 10.67, 33.69], [1.88, 12.45, 31.9], [2.83, 10.66, 31.37], [2.86, 14.24, 48.64], [1.88, 16.03, 48.06], [0.88, 14.24, 46.27], [1.88, 16.02, 44.47], [2.85, 14.24, 43.95], [1.92, 16.03, 42.32], [2.88, 14.24, 41.79], [0.91, 14.24, 39.98], [2.88, 14.24, 38.18], [1.92, 16.03, 37.65], [2.86, 14.25, 36.01], [1.89, 16.03, 35.51], [0.89, 14.23, 33.69], [1.94, 16.01, 31.95], [2.9, 14.24, 31.38], [5.84, 12.46, 48.64], [4.86, 14.24, 48.06], [3.86, 12.45, 46.27], [4.86, 14.24, 44.47], [5.83, 12.45, 43.95], [4.89, 14.24, 42.32], [5.86, 12.46, 41.79], [3.89, 12.45, 39.98], [5.86, 12.46, 38.18], [4.89, 14.24, 37.65], [5.83, 12.46, 36.01], [4.87, 14.24, 35.52], [3.86, 12.44, 33.7], [4.86, 14.19, 31.96], [5.82, 12.44, 31.32], [2.86, 17.81, 48.64], [1.88, 1.74, 48.06], [0.88, 17.81, 46.27], [1.88, 1.74, 44.47], [2.85, 17.81, 43.95], [1.92, 1.74, 42.32], [2.88, 17.81, 41.79], [0.91, 17.81, 39.98], [2.88, 17.81, 38.18], [1.92, 1.74, 37.65], [2.85, 17.81, 36.0], [1.89, 1.74, 35.5], [0.87, 17.82, 33.65], [1.89, 1.76, 31.86], [2.88, 17.8, 31.35], [5.84, 16.03, 48.64], [4.86, 17.81, 48.06], [3.86, 16.02, 46.27], [4.86, 17.81, 44.47], [5.83, 16.03, 43.95], [4.89, 17.81, 42.32], [5.86, 16.03, 41.79], [3.89, 16.03, 39.98], [5.86, 16.03, 38.18], [4.89, 17.81, 37.65], [5.84, 16.03, 36.01], [4.87, 17.81, 35.51], [3.89, 16.03, 33.69], [4.83, 17.82, 31.93], [5.9, 15.98, 31.26], [2.86, 3.53, 48.64], [1.88, 5.31, 48.06], [0.88, 3.52, 46.27], [1.88, 5.31, 44.47], [2.85, 3.53, 43.95], [1.92, 5.31, 42.32], [2.88, 3.53, 41.79], [0.91, 3.53, 39.98], [2.88, 3.53, 38.18], [1.92, 5.31, 37.65], [2.85, 3.52, 36.01], [1.88, 5.31, 35.52], [0.86, 3.51, 33.67], [1.86, 5.33, 31.95], [2.82, 3.55, 31.36], [5.84, 1.74, 48.64], [4.86, 3.53, 48.06], [3.86, 1.74, 46.27], [4.86, 3.53, 44.47], [5.83, 1.74, 43.95], [4.89, 3.53, 42.32], [5.86, 1.74, 41.79], [3.89, 1.74, 39.98], [5.86, 1.74, 38.18], [4.89, 3.53, 37.65], [5.83, 1.74, 36.0], [4.86, 3.53, 35.51], [3.85, 1.74, 33.67], [4.8, 3.59, 31.93], [5.77, 1.77, 31.24], [2.86, 7.1, 48.64], [1.88, 8.88, 48.06], [0.88, 7.1, 46.27], [1.88, 8.88, 44.47], [2.85, 7.1, 43.95], [1.92, 8.88, 42.32], [2.88, 7.1, 41.79], [0.91, 7.1, 39.98], [2.88, 7.1, 38.18], [1.92, 8.89, 37.65], [2.85, 7.1, 36.02], [1.89, 8.89, 35.52], [0.88, 7.1, 33.71], [1.91, 8.88, 31.95], [2.87, 7.1, 31.4], [5.84, 5.31, 48.64], [4.86, 7.1, 48.06], [3.86, 5.31, 46.27], [4.86, 7.1, 44.47], [5.83, 5.31, 43.95], [4.89, 7.1, 42.32], [5.86, 5.31, 41.79], [3.89, 5.31, 39.98], [5.86, 5.31, 38.18], [4.89, 7.1, 37.65], [5.83, 5.31, 36.01], [4.86, 7.1, 35.52], [3.85, 5.31, 33.71], [4.83, 7.08, 31.98], [5.83, 5.36, 31.34], [5.84, 8.89, 48.64], [4.86, 10.67, 48.06], [3.86, 8.88, 46.27], [4.86, 10.67, 44.47], [5.83, 8.88, 43.95], [4.89, 10.67, 42.32], [5.86, 8.88, 41.79], [3.89, 8.88, 39.98], [5.86, 8.88, 38.18], [4.89, 10.67, 37.65], [5.83, 8.89, 36.02], [4.86, 10.67, 35.51], [3.86, 8.89, 33.71], [4.83, 10.69, 31.92], [5.83, 8.87, 31.32]], "relaxed_positions_A": [[2.96, 5.99, 7.36], [1.22, 4.36, 7.49], [4.75, 1.61, 7.49], [2.97, 2.97, 8.99], [5.95, 5.95, 9.07], [4.49, 4.51, 10.59], [1.46, 1.44, 10.59], [5.95, 2.98, 12.02], [2.98, 5.95, 12.02], [4.42, 1.54, 13.45], [1.54, 4.42, 13.45], [5.95, 5.95, 14.98], [2.98, 2.98, 14.98], [1.54, 1.54, 16.52], [4.42, 4.42, 16.52], [2.98, 5.95, 17.94], [5.95, 2.98, 17.94], [1.44, 4.51, 19.37], [4.51, 1.44, 19.37], [2.98, 2.98, 20.91], [5.95, 5.95, 20.91], [4.51, 4.51, 22.44], [1.44, 1.44, 22.44], [5.95, 2.98, 23.87], [2.98, 5.95, 23.87], [4.43, 1.54, 25.28], [1.54, 4.42, 25.3], [5.94, 17.84, 26.84], [3.0, 2.99, 26.83], [1.73, 1.39, 28.34], [4.36, 4.43, 28.45], [5.75, 2.58, 29.38], [2.96, 11.94, 7.36], [1.22, 10.31, 7.49], [4.75, 7.56, 7.49], [2.97, 8.92, 8.99], [5.95, 11.9, 9.07], [4.49, 10.47, 10.59], [1.46, 7.39, 10.59], [5.95, 8.93, 12.02], [2.98, 11.9, 12.02], [4.42, 7.49, 13.45], [1.54, 10.37, 13.45], [5.95, 11.9, 14.98], [2.98, 8.93, 14.98], [1.54, 7.49, 16.52], [4.42, 10.37, 16.52], [2.98, 11.9, 17.94], [5.95, 8.93, 17.94], [1.44, 10.46, 19.37], [4.51, 7.39, 19.37], [2.98, 8.93, 20.91], [5.95, 11.9, 20.91], [4.51, 10.46, 22.44], [1.44, 7.39, 22.44], [5.95, 8.93, 23.87], [2.98, 11.9, 23.87], [4.44, 7.47, 25.3], [1.52, 10.39, 25.28], [0.0, 5.94, 26.88], [2.98, 8.95, 26.79], [1.67, 7.43, 28.35], [4.28, 10.53, 28.31], [5.93, 8.97, 29.33], [2.96, 0.04, 7.36], [1.22, 16.26, 7.49], [4.75, 13.51, 7.49], [2.97, 14.87, 8.99], [5.95, 17.86, 9.07], [4.49, 16.42, 10.59], [1.46, 13.34, 10.59], [5.95, 14.88, 12.02], [2.98, 17.86, 12.02], [4.42, 13.44, 13.45], [1.54, 16.32, 13.45], [5.95, 17.86, 14.98], [2.98, 14.88, 14.98], [1.54, 13.44, 16.52], [4.42, 16.32, 16.52], [2.98, 17.86, 17.94], [5.95, 14.88, 17.94], [1.44, 16.42, 19.37], [4.51, 13.34, 19.37], [2.98, 14.88, 20.91], [5.95, 17.86, 20.91], [4.51, 16.42, 22.44], [1.44, 13.34, 22.44], [5.95, 14.88, 23.87], [2.98, 17.86, 23.87], [4.41, 13.44, 25.28], [1.52, 16.32, 25.28], [5.97, 11.95, 26.84], [2.95, 14.86, 26.81], [1.56, 13.44, 28.42], [4.21, 16.45, 28.32], [0.17, 15.26, 29.39], [2.86, 10.66, 48.63], [1.88, 12.44, 48.04], [0.88, 10.65, 46.25], [1.88, 12.44, 44.46], [2.85, 10.66, 43.94], [1.91, 12.44, 42.3], [2.88, 10.66, 41.77], [0.91, 10.66, 39.97], [2.88, 10.66, 38.17], [1.91, 12.44, 37.64], [2.85, 10.66, 36.01], [1.88, 12.44, 35.48], [0.87, 10.65, 33.68], [1.88, 12.43, 31.86], [2.82, 10.64, 31.36], [2.86, 14.23, 48.63], [1.88, 16.01, 48.04], [0.88, 14.23, 46.25], [1.88, 16.01, 44.46], [2.85, 14.23, 43.94], [1.91, 16.01, 42.3], [2.88, 14.23, 41.77], [0.91, 14.23, 39.97], [2.88, 14.23, 38.17], [1.91, 16.01, 37.64], [2.85, 14.23, 36.0], [1.88, 16.02, 35.48], [0.89, 14.23, 33.68], [1.94, 15.99, 31.91], [2.91, 14.22, 31.38], [5.83, 12.44, 48.63], [4.85, 14.23, 48.04], [3.86, 12.44, 46.25], [4.86, 14.23, 44.46], [5.82, 12.44, 43.94], [4.89, 14.23, 42.3], [5.86, 12.44, 41.77], [3.88, 12.44, 39.97], [5.86, 12.44, 38.17], [4.89, 14.23, 37.64], [5.83, 12.45, 36.01], [4.86, 14.23, 35.48], [3.86, 12.43, 33.69], [4.86, 14.17, 31.92], [5.82, 12.42, 31.32], [2.86, 17.8, 48.63], [1.88, 1.73, 48.04], [0.88, 17.8, 46.25], [1.88, 1.73, 44.46], [2.85, 17.8, 43.94], [1.91, 1.73, 42.3], [2.88, 17.8, 41.77], [0.91, 17.8, 39.97], [2.88, 17.8, 38.17], [1.91, 1.73, 37.64], [2.85, 17.8, 35.99], [1.88, 1.73, 35.47], [0.87, 17.81, 33.65], [1.89, 1.74, 31.83], [2.88, 17.79, 31.35], [5.83, 16.02, 48.63], [4.85, 17.8, 48.04], [3.86, 16.01, 46.25], [4.86, 17.8, 44.46], [5.82, 16.01, 43.94], [4.89, 17.8, 42.3], [5.86, 16.01, 41.77], [3.88, 16.01, 39.97], [5.86, 16.01, 38.17], [4.89, 17.8, 37.64], [5.83, 16.02, 36.0], [4.86, 17.8, 35.48], [3.89, 16.02, 33.68], [4.83, 17.8, 31.89], [5.9, 16.0, 31.25], [2.86, 3.52, 48.63], [1.88, 5.3, 48.04], [0.88, 3.51, 46.25], [1.88, 5.3, 44.46], [2.85, 3.51, 43.94], [1.91, 5.3, 42.3], [2.88, 3.52, 41.77], [0.91, 3.51, 39.97], [2.88, 3.52, 38.17], [1.91, 5.3, 37.64], [2.85, 3.51, 36.0], [1.88, 5.3, 35.49], [0.86, 3.5, 33.67], [1.86, 5.31, 31.92], [2.81, 3.53, 31.36], [5.83, 1.73, 48.63], [4.85, 3.51, 48.04], [3.86, 1.73, 46.25], [4.86, 3.51, 44.46], [5.82, 1.73, 43.94], [4.89, 3.51, 42.3], [5.86, 1.73, 41.77], [3.88, 1.73, 39.97], [5.86, 1.73, 38.17], [4.89, 3.52, 37.64], [5.83, 1.73, 36.0], [4.86, 3.51, 35.48], [3.85, 1.73, 33.66], [4.8, 3.57, 31.87], [5.76, 1.75, 31.23], [2.86, 7.09, 48.63], [1.88, 8.87, 48.04], [0.88, 7.08, 46.25], [1.88, 8.87, 44.46], [2.85, 7.08, 43.94], [1.91, 8.87, 42.3], [2.88, 7.09, 41.77], [0.91, 7.08, 39.97], [2.88, 7.09, 38.17], [1.91, 8.87, 37.64], [2.85, 7.09, 36.01], [1.88, 8.88, 35.49], [0.88, 7.09, 33.71], [1.91, 8.86, 31.92], [2.88, 7.08, 31.4], [5.83, 5.3, 48.63], [4.85, 7.09, 48.04], [3.86, 5.3, 46.25], [4.86, 7.08, 44.46], [5.82, 5.3, 43.94], [4.89, 7.09, 42.3], [5.86, 5.3, 41.77], [3.88, 5.3, 39.97], [5.86, 5.3, 38.17], [4.89, 7.09, 37.64], [5.82, 5.3, 36.01], [4.86, 7.09, 35.49], [3.85, 5.3, 33.7], [4.84, 7.06, 31.95], [5.83, 5.34, 31.34], [5.83, 8.87, 48.63], [4.85, 10.66, 48.04], [3.86, 8.87, 46.25], [4.86, 10.66, 44.46], [5.82, 8.87, 43.94], [4.89, 10.66, 42.3], [5.86, 8.87, 41.77], [3.88, 8.87, 39.97], [5.86, 8.87, 38.17], [4.89, 10.66, 37.64], [5.83, 8.87, 36.01], [4.86, 10.66, 35.48], [3.86, 8.88, 33.7], [4.83, 10.67, 31.86], [5.83, 8.86, 31.32]], "largest_force_eV_per_A": 0.059}, "notes_on_the_results": {"known_limit": "Our DFT code often warns that a k-mesh, which is shifted off Γ, lacks the crystal's symmetry. For 107 bulk crystals with that warning, the HSE06 gaps were within 0.1 eV of VASP's. Its effect on the slabs is untested. ", "warnings": ["Cu₂ZnSiTe₄'s bare levels, and so the dipole, are those of its partly filled plane, and may be far from a real surface's. So may the line-up, where the crystals hardly bond.", "Alone, the slab of Cu₂ZnSiTe₄ has rearranged, moving an atom of Cu by 1.2 Å. Its bare levels are that slab's, and the work is measured against it."]}, "run_times": ["structure search with the learned potential PET-MAD and D3 (246 atoms): 486 s on 16 vCPUs (AMD EPYC).", "r²SCAN+rVV10 potentials and edges of a bulk crystal in our DFT code, 2 runs (8 to 10 atoms): 7 to 8 s each on 16 vCPUs (AMD EPYC, Intel Xeon).", "HSE06 band edges of a bulk crystal in our DFT code, 2 runs (8 to 10 atoms): 10 to 17 s each on 16 vCPUs (AMD EPYC).", "r²SCAN+rVV10 relaxation of a slab in our DFT code (246 atoms): 1,757 s on 60 vCPUs (Intel Xeon).", "r²SCAN+rVV10 single point of a slab in our DFT code (246 atoms): 394 s on 60 vCPUs (Intel Xeon).", "r²SCAN+rVV10 relaxation of a slab in our DFT code, 2 runs (96 to 150 atoms): 240 to 452 s each on 16 vCPUs (AMD EPYC, Intel Xeon).", "r²SCAN+rVV10 single point of a slab in our DFT code, 2 runs (96 to 150 atoms): 139 to 211 s each on 16 vCPUs (AMD EPYC, Intel Xeon)."]}